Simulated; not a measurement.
{"title": "I dissolved in Ta₄N₅, between its sites and at its vacancies", "series": ["I in conducting nitrides, at vacancies", "I in conducting nitrides, between the sites", "Light impurities in Ta₄N₅, at N vacancies", "Light impurities in Ta₄N₅, at Ta vacancies", "Light impurities in Ta₄N₅, between the sites"], "method": "Plane-wave PAW DFT in VASP 6.6.1, in a neutral periodic cell of the ideal crystal, of fixed size, with no spin–orbit coupling. The supercells have no spin, though PBEsol tested the guest's main structures for a moment. The learned potentials PET-MAD-S 1.6 and PET-OMat-S 1.0 proposed structures and shaped the optimiser's steps, and give none of the values. r²SCAN relaxed them with quicker settings: a coarse 2×2×2 k-mesh, a smearing of 0.2 eV, a cutoff of 400 eV, and softer PAW datasets, some with fewer semicore shells. Those also gave the guest's force constants, by central differences with the host held still. Its final energies are single points at 500 eV, with the recommended or harder datasets, on a 5×5×5 mesh in the coarse mesh's density (Harris's energy), extrapolated from a smearing of 0.1 eV to none. For those each structure was given any symmetry that it had within 0.1 Å, and stretched to those datasets' lattice, which was relaxed at 800 eV. r²SCAN+rVV10, PBEsol and RPBE gave single points at those structures on the coarse mesh, stretched to each one's own lattice (for r²SCAN+rVV10 only to first order, by the pressure), and take r²SCAN's correction for the mesh and its force constants. Each relaxed its own gases and elements.", "search": "Each potential relaxed the guest from starts all over the crystal and within 2.8 Å of each vacancy, and shook the lowest forms. Forms with a neighbour of another element in the vacancy, and the guest at that neighbour's site, were also sought. r²SCAN screened the unlike low ones by single points, and relaxed the likeliest. A lower form can be missed, and the guest meets no other defect or guest. Twenty random cases were searched again, harder and from another seed but with the same potentials. They gave no lower interstitial, and one trap that was 0.04 eV lower. ", "definitions": "A solution energy is that of putting one guest atom in the crystal, in the lowest form found, and is positive where that costs energy. It's static unless it has the zero-point energies, of the guest and the gas alone. At a vacancy the guest may take the empty site or lie beside it, and the removed atom joins its own pure element (N₂ gas; body-centred cubic Ta), so those energies are lower in a crystal that is poor in that element, and the sites are not for one equilibrium. A binding energy is that gained when an interstitial guest meets a vacancy that is already there. A solubility is the guests per host atom in equilibrium with 1 bar of each named gas, for an ideal gas and guests that don't meet. Above about −2 it only says how far the guest's activity must fall for the solution to be dilute, and any compound that the guest forms with the host would cap it. Values at a temperature count the guest's own harmonic vibrations and its equivalent places, but not the host's vibrations, expansion, melting or changes of phase, which can be worth a decade or two. A relaxation volume is the defect's swelling of the crystal at a fixed shape: the rise in the cell's pressure times its volume, over the bulk modulus for an even scaling of the perfect crystal. A free crystal's can differ much where the crystal is anisotropic or its atoms shift under pressure, and a small one even in sign. The strain energy is roughly what the even swelling would release, and hasn't been taken off.", "known_errors": "We found no sound measurement for this sort of guest and host, so these values are unchecked. In tests, a still finer mesh moved solution and binding energies by up to 0.07 eV (6%) in eight cases, harder datasets at 600 eV by up to 0.04 eV (1%) in six, and a self-consistent density moved five solution energies by up to 0.03 eV (1%). Seventeen metals' vacancies were within 3% of a second program's. The fine mesh's own correction can be 0.6 eV (20 to 60%), so the other methods, which borrow it, aren't wholly independent. The cell's size wasn't tested. Relaxation volumes come from the coarse mesh, and were up to 12% off for five interstitials, and probably about 20% for copper's vacancy, though one doubtful test gave 50%.", "doubts": ["Some of these results are doubtful; see the notes after them."], "host": {"name": "Ta₄N₅", "structure": "rock salt with ordered vacancies on a fifth of the metal sites", "space_group": "I4/m (87)", "r²SCAN lattice constants, Å": [6.871, 6.871, 4.273], "r²SCAN bulk modulus, under a uniform stretch with no relaxation, GPa": 336, "supercell": "135 sites, about 13 Å or more from their images", "formation energy, eV per atom": {"r²SCAN": -1.24, "r²SCAN+rVV10": -1.31, "PBEsol": -1.26, "RPBE": -0.89}, "r²SCAN mean Bader charges, e": {"Ta": 2.13, "N": -1.7}}, "forms": {"as an interstitial": {"solution energy, eV": {"from I₂ gas": {"static": {"r²SCAN": 9.28, "r²SCAN+rVV10": 8.93, "PBEsol": 8.75, "RPBE": 9.42}, "with zero-point energies": {"r²SCAN": 9.32, "r²SCAN+rVV10": 8.97, "PBEsol": 8.78, "RPBE": 9.46}}, "from HI, leaving H₂": {"static": {"r²SCAN": 9.36, "r²SCAN+rVV10": 9.0, "PBEsol": 8.84, "RPBE": 9.46}, "with zero-point energies": {"r²SCAN": 9.39, "r²SCAN+rVV10": 9.03, "PBEsol": 8.87, "RPBE": 9.5}}}, "agreement": "r²SCAN, r²SCAN+rVV10, PBEsol and RPBE put the static solution energy from I₂ gas from 8.75 to 9.42 eV, a spread of 7% of r²SCAN's value.", "log₁₀ of the solubility in this form": {"under I₂": {"100 °C": {"r²SCAN": -131.9, "r²SCAN+rVV10": -127.2, "PBEsol": -124.7, "RPBE": -133.8}, "400 °C": {"r²SCAN": -75.8, "r²SCAN+rVV10": -73.2, "PBEsol": -71.8, "RPBE": -76.9}, "800 °C": {"r²SCAN": -49.8, "r²SCAN+rVV10": -48.1, "PBEsol": -47.3, "RPBE": -50.4}}, "under HI and H₂": {"100 °C": {"r²SCAN": -133.6, "r²SCAN+rVV10": -128.8, "PBEsol": -126.5, "RPBE": -135.0}, "400 °C": {"r²SCAN": -77.0, "r²SCAN+rVV10": -74.3, "PBEsol": -73.0, "RPBE": -77.8}, "800 °C": {"r²SCAN": -50.6, "r²SCAN+rVV10": -49.0, "PBEsol": -48.2, "RPBE": -51.1}}}, "r²SCAN's lowest form": {"form": "The guest lies 1.58 Å from the nearest site, which is one of N. Site with no atom of its own within 0.7 Å: N (1.6 Å from the guest). An atom of N (2.5 Å from the guest) lies off the sites, or shares one.", "guest's nearest atoms' distances, Å": {"N": [2.48, 2.48, 2.48, 2.48, 2.54, 2.8], "Ta": [2.64, 2.64, 2.64, 2.64]}, "guest's Bader charge, e": 0.02, "guest's Bader volume, Å³": 17.4, "quanta of the guest's vibrations, meV": [27, 27, 32], "relaxation volume, Å³": 17.1, "strain energy of the fixed cell, eV": 0.2, "atoms around the guest (x y z from it, Å)": "N -2.29 0.71 -0.61; N -0.71 -2.29 -0.61; N 0.71 2.29 -0.61; N 2.29 -0.71 -0.61; N 0.00 0.00 2.54; Ta -0.72 -1.89 1.70; Ta -1.89 0.72 1.70; Ta 1.89 -0.72 1.70; Ta 0.72 1.89 1.70; N 0.00 0.00 -2.80; Ta -2.84 -1.57 -0.58; Ta -1.57 2.84 -0.58; Ta 1.57 -2.84 -0.58; Ta 2.84 1.57 -0.58; N 1.28 -2.79 1.55; N -1.28 2.79 1.55; N 2.79 1.28 1.55; N -2.79 -1.28 1.55; Ta -0.74 -1.97 -2.78; Ta -1.97 0.74 -2.78; Ta 1.97 -0.74 -2.78; Ta 0.74 1.97 -2.78"}}, "at the N vacancy": {"site": "N has 2 kinds of site, and its lowest vacancy found is on the Wyckoff site 8h alone, and on the site 2b with the guest, so the binding energy includes that move.", "lone vacancy's formation energy, eV": {"r²SCAN": 2.77, "r²SCAN+rVV10": 2.97, "PBEsol": 2.93, "RPBE": 2.14}, "solution energy, with the making of the vacancy, eV": {"from I₂ gas": {"static": {"r²SCAN": 7.68, "r²SCAN+rVV10": 7.59, "PBEsol": 7.61, "RPBE": 7.44}, "with zero-point energies": {"r²SCAN": 7.71, "r²SCAN+rVV10": 7.62, "PBEsol": 7.64, "RPBE": 7.47}}, "from HI, leaving H₂": {"static": {"r²SCAN": 7.76, "r²SCAN+rVV10": 7.66, "PBEsol": 7.69, "RPBE": 7.48}, "with zero-point energies": {"r²SCAN": 7.79, "r²SCAN+rVV10": 7.68, "PBEsol": 7.72, "RPBE": 7.51}}}, "binding energy, eV": {"static": {"r²SCAN": 4.37, "r²SCAN+rVV10": 4.31, "PBEsol": 4.07, "RPBE": 4.12}, "with zero-point energies": {"r²SCAN": 4.38, "r²SCAN+rVV10": 4.32, "PBEsol": 4.08, "RPBE": 4.13}}, "agreement": "r²SCAN, r²SCAN+rVV10, PBEsol and RPBE put the static binding energy from 4.07 to 4.37 eV, a spread of 7% of r²SCAN's value.", "log₁₀ of the vacancies per host atom that would trap half of the guests": {"100 °C": {"r²SCAN": -60.1, "r²SCAN+rVV10": -59.2, "PBEsol": -56.0, "RPBE": -56.7}, "400 °C": {"r²SCAN": -33.8, "r²SCAN+rVV10": -33.3, "PBEsol": -31.5, "RPBE": -31.9}, "800 °C": {"r²SCAN": -21.6, "r²SCAN+rVV10": -21.3, "PBEsol": -20.1, "RPBE": -20.4}}, "in r²SCAN": {"form": "The guest is on a site of N, 0.59 Å from its centre. Site with no atom of its own within 0.7 Å: Ta (1.8 Å from the guest). An atom of Ta (2.8 Å from the guest) lies off the sites, or shares one.", "guest's nearest atoms' distances, Å": {"Ta": [2.62, 2.64, 2.82, 2.83, 3.34, 3.36], "N": [2.68, 2.87, 2.87, 2.93, 3.02, 3.13, 3.19, 3.35, 3.35, 3.36]}, "guest's Bader charge, e": -0.4, "guest's Bader volume, Å³": 23.4, "quanta of the guest's vibrations, meV": [15, 21, 31], "relaxation volume, Å³": 19.4, "strain energy of the fixed cell, eV": 0.26, "atoms around the guest (x y z from it, Å)": "Ta 0.62 2.51 0.44; Ta -1.34 -2.23 0.41; N 1.90 -0.55 -1.81; Ta -0.28 0.12 2.80; Ta -2.59 1.06 0.39; N 0.83 -2.71 0.44; N -1.01 -2.08 -1.70; N 0.32 2.35 -1.72; N 2.52 1.62 0.44; N -2.51 0.76 -1.72; N 1.76 -0.50 2.61; Ta 1.21 -2.66 -1.62; N -0.97 -1.94 2.56; N -3.13 -1.11 0.46; N -1.58 2.93 0.46; Ta 2.43 1.66 -1.63; N 0.27 2.22 2.58"}}, "at the Ta vacancy": {"lone vacancy's formation energy, eV": {"r²SCAN": 1.9, "r²SCAN+rVV10": 2.14, "PBEsol": 3.01, "RPBE": 1.86}, "solution energy, with the making of the vacancy, eV": {"from I₂ gas": {"static": {"r²SCAN": 9.64, "r²SCAN+rVV10": 9.57, "PBEsol": 10.02, "RPBE": 9.68}, "with zero-point energies": {"r²SCAN": 9.67, "r²SCAN+rVV10": 9.59, "PBEsol": 10.04, "RPBE": 9.7}}, "from HI, leaving H₂": {"static": {"r²SCAN": 9.72, "r²SCAN+rVV10": 9.63, "PBEsol": 10.11, "RPBE": 9.72}, "with zero-point energies": {"r²SCAN": 9.74, "r²SCAN+rVV10": 9.65, "PBEsol": 10.13, "RPBE": 9.74}}}, "binding energy, eV": {"static": {"r²SCAN": 1.54, "r²SCAN+rVV10": 1.51, "PBEsol": 1.74, "RPBE": 1.6}, "with zero-point energies": {"r²SCAN": 1.55, "r²SCAN+rVV10": 1.52, "PBEsol": 1.75, "RPBE": 1.61}}, "agreement": "r²SCAN, r²SCAN+rVV10, PBEsol and RPBE put the static binding energy from 1.51 to 1.74 eV, a spread of 15% of r²SCAN's value.", "log₁₀ of the vacancies per host atom that would trap half of the guests": {"100 °C": {"r²SCAN": -22.0, "r²SCAN+rVV10": -21.5, "PBEsol": -24.7, "RPBE": -22.8}, "400 °C": {"r²SCAN": -12.7, "r²SCAN+rVV10": -12.5, "PBEsol": -14.2, "RPBE": -13.2}, "800 °C": {"r²SCAN": -8.4, "r²SCAN+rVV10": -8.2, "PBEsol": -9.3, "RPBE": -8.7}}, "in r²SCAN": {"form": "The guest is on a site of N, 0.4 Å from its centre. Sites with no atom of their own within 0.7 Å: Ta (1.7 Å from the guest), N (2.8 Å from the guest). An atom of N (2.8 Å from the guest) lies off the sites, or shares one. An atom of N (2.9 Å from the guest) lies off the sites, or shares one.", "guest's nearest atoms' distances, Å": {"Ta": [2.61, 2.62, 2.79], "N": [2.77, 2.87, 3.0, 3.0, 3.02, 3.08, 3.08, 3.21, 3.21, 3.36, 3.36, 3.36, 3.38]}, "guest's Bader charge, e": -0.37, "guest's Bader volume, Å³": 25.0, "quanta of the guest's vibrations, meV": [11, 21, 32], "relaxation volume, Å³": 19.0, "strain energy of the fixed cell, eV": 0.25, "atoms around the guest (x y z from it, Å)": "Ta 2.54 -0.61 0.00; Ta -2.16 1.48 0.00; N -2.15 -1.75 0.00; Ta 1.10 2.56 0.00; N -2.83 -0.49 0.00; N -0.46 -1.91 -2.27; N -0.46 -1.91 2.27; N 1.65 -2.53 0.00; N -1.98 1.04 -2.12; N -1.98 1.04 2.12; N 2.36 -0.32 2.15; N 2.36 -0.32 -2.15; N -1.03 3.20 0.00; N 0.81 2.47 2.13; N 0.81 2.47 -2.13; N 2.99 1.58 0.00; Ta -2.48 -1.26 -1.95; Ta -2.48 -1.26 1.95"}}}, "notes_on_the_results": {"doubts": ["This crystal has empty places, and in the lowest interstitial at least one of its atoms has left its own site, which may take a high barrier. The values assume that such an atom stays near, though it may go off altogether and leave the guest with a vacancy.", "The fixed cell holds 0.26 eV of strain with the guest at the N vacancy, and in a larger one its energy would probably be lower by half of that or more.", "The fixed cell holds 0.25 eV of strain with the guest at the Ta vacancy, and in a larger one its energy would probably be lower by half of that or more."]}, "run_times": ["a perfect crystal, relaxed in r²SCAN in VASP, 3 runs (1 to 9 atoms): 60 to 4,619 s each on 32 vCPUs (AMD EPYC).", "a perfect crystal, relaxed in PBEsol in VASP, 2 runs (1 to 9 atoms): 65 to 3,890 s each on 32 vCPUs (AMD EPYC, Intel Xeon).", "a perfect crystal, relaxed in RPBE in VASP, 2 runs (1 to 9 atoms): 53 to 4,510 s each on 32 vCPUs (AMD EPYC).", "a perfect crystal, relaxed in r²SCAN+rVV10 in VASP, 2 runs (1 to 9 atoms): 73 to 2,811 s each on 32 vCPUs (AMD EPYC).", "a reference gas, relaxed in r²SCAN in VASP, with its vibrations, 4 runs (2 atoms): 191 to 381 s each on 16 vCPUs (AMD EPYC, Intel Xeon).", "a reference gas, relaxed in PBEsol in VASP, with its vibrations, 4 runs (2 atoms): 65 to 195 s each on 16 vCPUs (AMD EPYC).", "a reference gas, relaxed in RPBE in VASP, with its vibrations, 4 runs (2 atoms): 65 to 185 s each on 16 vCPUs (AMD EPYC).", "a reference gas, relaxed in r²SCAN+rVV10 in VASP, with its vibrations, 4 runs (2 atoms): 435 to 1,448 s each on 16 vCPUs (AMD EPYC, Intel Xeon).", "single points in r²SCAN and r²SCAN+rVV10 in VASP, with Bader charges by critic2, and r²SCAN's levels on the fine mesh, 9 runs (134 to 136 atoms): 3,198 to 16,582 s each on 32 vCPUs (AMD EPYC, Intel Xeon).", "a PBEsol single point in VASP, on the coarse mesh, 9 runs (134 to 136 atoms): 951 to 1,594 s each on 16 vCPUs (AMD EPYC, Intel Xeon).", "a RPBE single point in VASP, on the coarse mesh, 9 runs (134 to 136 atoms): 943 to 1,622 s each on 16 vCPUs (AMD EPYC, Intel Xeon).", "a search for forms and paths with the learned potential PET-MAD-S 1.6, which only proposes structures (136 atoms): 6,191 s on 8 vCPUs (Intel Xeon).", "a search for forms and paths with the learned potential PET-OMat-S 1.0, which only proposes structures (136 atoms): 3,277 s on 8 vCPUs (AMD EPYC).", "the choice of the next runs, with any further paths from the learned potential PET-MAD-S 1.6, 12 runs: 3 to 276 s each on 4 vCPUs (AMD EPYC, Intel Xeon).", "a r²SCAN single point in VASP, to screen a proposed structure, 130 runs (134 to 136 atoms): 564 to 3,495 s each on 16 vCPUs (AMD EPYC, Intel Xeon).", "a r²SCAN relaxation in VASP, with the guest's force constants, 8 runs (135 to 136 atoms): 4,333 to 7,957 s each on 32 vCPUs (AMD EPYC, Intel Xeon).", "a r²SCAN search for a saddle in VASP, with the guest's force constants and a descent to its ends, 8 runs (136 atoms): 3,071 to 26,066 s each on 32 vCPUs (AMD EPYC, Intel Xeon).", "the choice of the next runs, with any further paths from the learned potential PET-MAD-S 1.6, 13 runs: 2 to 552 s each on 16 vCPUs (AMD EPYC 9755, Intel Xeon 6975P-C, Intel Xeon Platinum 8488C).", "a loose r²SCAN elastic band in VASP, to start a search for a saddle (136 atoms): 6,579 s on 32 vCPUs (AMD EPYC).", "a learned potential's force constants, which shape the optimiser's steps (136 atoms): 100 s on 16 vCPUs (Intel Xeon Platinum 8488C).", "PBEsol single points in VASP, with and without spin, 4 runs (135 to 136 atoms): 1,965 to 2,972 s each on 16 vCPUs (AMD EPYC, Intel Xeon).", "a search for single sites' forms with the learned potential PET-MAD-S 1.6, which only proposes structures, 2 runs (134 atoms): 844 to 1,508 s each on 4 vCPUs (AMD EPYC).", "a search for single sites' forms with the learned potential PET-OMat-S 1.0, which only proposes structures, 2 runs (134 atoms): 623 to 986 s each on 4 vCPUs (AMD EPYC).", "a r²SCAN relaxation in VASP, 3 runs (134 atoms): 2,494 to 3,855 s each on 32 vCPUs (AMD EPYC, Intel Xeon).", "a search for the guest's forms at a vacancy with the learned potential PET-MAD-S 1.6, which only proposes structures, 4 runs (135 atoms): 320 to 922 s each on 8 vCPUs (AMD EPYC, Intel Xeon).", "a search for the guest's forms at a vacancy with the learned potential PET-OMat-S 1.0, which only proposes structures, 2 runs (135 atoms): 208 to 227 s each on 8 vCPUs (Intel Xeon)."]}